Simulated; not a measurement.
{"formula": "Y4TiO4Se4", "space_group": "C2/m", "property": "Seebeck coefficient against doping and temperature", "of": {"carriers": "holes"}, "method": {"name": "Boltzmann equation at a constant relaxation time, on r²SCAN's bands with spin–orbit coupling", "program": "The DFT code and BoltzTraP2 26.3.1", "known_error": "In our tests on 18 doped crystals with gaps under 1 eV in r²SCAN, it missed 76 measured coefficients by 24 μV/K in the median, and nine in ten by under 100. Our checks add no k-points between the lines that a note describes, so a value can occasionally be off by several times what they show, above all where many bands cross near an edge, as in a supercell."}, "notes": ["The undoped values hang on the gap, and the coefficient above all on the assumption that electrons and holes have the same relaxation time. At 300 K they hold only for a perfect crystal, since a real one's defects can outnumber so few carriers.", "Each mass is that of one parabolic band with as many holes and the same conductivity or Seebeck coefficient. Those are of the holes alone, and count the undoped crystal's own among them.", "While one sign of carrier conducts, the coefficient depends on how the relaxation time changes with energy, and not on its length. The second set of values has scattering in proportion to the density of states, which in doped crystals missed measurements by more, nearly always falling short, and sometimes had the wrong sign.", "Doping only moves the Fermi level in the static crystal's bands, which is crude at 10²¹ per cm³. Phonon drag and polarons are left out, and whether the crystal can be so doped or so heated isn't calculated."], "caution": "Some of these results are doubtful; see the notes after them.", "values": {"net_doping_per_cm3": [1e+18, 1e+19, 1e+20, 1e+21], "seebeck_coefficient_microvolt_per_K": {"300 K": [583, 386, 207, 92], "600 K": [357, 508, 321, 149], "900 K": [-117, 114, 359, 185]}, "seebeck_coefficient_with_scattering_by_density_of_states_microvolt_per_K": {"300 K": [503, 306, 119, 2], "600 K": [93, 407, 225, 69], "900 K": [-324, -181, 266, 136]}, "seebeck_coefficient_by_axis_microvolt_per_K": {"best conducting": {"300 K": [562, 365, 181, 66], "600 K": [219, 480, 297, 135], "900 K": [-231, -26, 343, 188]}, "second": {"300 K": [645, 450, 281, 126], "600 K": [680, 561, 365, 166], "900 K": [435, 491, 383, 182]}, "third": {"300 K": [682, 481, 268, 92], "600 K": [652, 522, 327, 147], "900 K": [418, 466, 368, 179]}}, "conductivity_over_relaxation_time_1e18_per_ohm_m_s": {"300 K": [0.039, 0.38, 3.5, 23], "600 K": [0.037, 0.24, 2.3, 18], "900 K": [0.41, 0.4, 1.7, 14]}, "conductivity_over_relaxation_time_by_axis_1e18_per_ohm_m_s": {"best conducting": {"300 K": [0.089, 0.88, 7.8, 36], "600 K": [0.077, 0.44, 4.1, 28], "900 K": [1.0, 0.87, 2.9, 23]}, "second": {"300 K": [0.021, 0.21, 2.2, 28], "600 K": [0.028, 0.22, 2.2, 21], "900 K": [0.18, 0.27, 1.8, 16]}, "third": {"300 K": [0.0057, 0.057, 0.6, 4.9], "600 K": [0.006, 0.048, 0.47, 3.7], "900 K": [0.035, 0.053, 0.34, 2.9]}}, "undoped_seebeck_coefficient_microvolt_per_K": {"300 K": -127, "600 K": -160, "900 K": -141}, "undoped_seebeck_coefficient_with_scattering_by_density_of_states_microvolt_per_K": {"300 K": -319, "600 K": -370, "900 K": -334}, "undoped_seebeck_coefficient_by_axis_microvolt_per_K": {"best conducting": {"300 K": -237, "600 K": -300, "900 K": -249}, "second": {"300 K": 383, "600 K": 504, "900 K": 422}, "third": {"300 K": 794, "600 K": 549, "900 K": 409}}, "undoped_conductivity_over_relaxation_time_1e18_per_ohm_m_s": {"300 K": 2.5e-05, "600 K": 0.032, "900 K": 0.42}, "undoped_conductivity_over_relaxation_time_by_axis_1e18_per_ohm_m_s": {"best conducting": {"300 K": 6.3e-05, "600 K": 0.081, "900 K": 1.1}, "second": {"300 K": 9.8e-06, "600 K": 0.014, "900 K": 0.17}, "third": {"300 K": 2.1e-06, "600 K": 0.0029, "900 K": 0.034}}, "undoped_carriers_of_each_sign_per_cm3": {"300 K": 290000000000000.0, "600 K": 5e+17, "900 K": 7.8e+18}, "fermi_level_below_the_valence_band_top_eV": {"300 K": [-0.11, -0.05, 0.02, 0.12], "600 K": [-0.29, -0.18, -0.06, 0.08], "900 K": [-0.35, -0.31, -0.16, 0.04]}, "conductivity_mass_in_electron_masses": {"300 K": [0.73, 0.74, 0.8, 1.2], "600 K": [1.2, 1.2, 1.2, 1.6], "900 K": [1.7, 1.7, 1.7, 2.0]}, "seebeck_mass_in_electron_masses": {"300 K": [2.0, 2.0, 2.2, 3.3], "600 K": [2.7, 2.7, 2.8, 3.0], "900 K": [2.8, 2.8, 2.8, 2.8]}, "highest_power_factor_over_relaxation_time_1e10_W_per_m_K2_s": {"300 K": 20, "600 K": 40, "900 K": 48}, "doping_at_that_power_factor_per_cm3": {"300 K": 6e+20, "600 K": 8e+20, "900 K": 1e+21}, "seebeck_coefficient_at_that_power_factor_microvolt_per_K": {"300 K": 111, "600 K": 167, "900 K": 185}, "gap_of_these_bands_eV": 0.63}, "structure": {"cell": {"a": 15.686, "b": 3.719, "c": 9.623, "beta": 117.78}, "sites": [["Y", "4i", 0.2227, 0, 0.3284], ["Y", "4i", 0.4745, 0, 0.6688], ["Ti", "2a", 0, 0, 0], ["O", "4i", 0.0519, 0, 0.2223], ["O", "4i", 0.3173, 0, 0.59], ["Se", "4i", 0.1162, 0, 0.6332], ["Se", "4i", 0.3774, 0, 0.9837]], "relaxed_in": "r²SCAN", "starting_structure": "a guess, made by putting other elements into another crystal's structure, and relaxing or resizing it with learned potentials"}, "ground_state": {"method": "r²SCAN", "program": "dft", "energy_above_hull_meV_per_atom": 0, "magnetic_order": "none"}, "notes_on_the_results": {"notes": ["The undoped crystal's own electrons and holes change the coefficient by 10 μV/K or more up to 10¹⁸ per cm³ at 600 K and up to 10²⁰ at 900 K, and the second set's often at heavier doping and lower temperature too. Those values, of which some even have their sign reversed, hang on the gap, and on giving electrons and holes the same relaxation time. r²SCAN usually makes a gap too narrow. HSE06 gives these bands a gap of 1.18 eV.", "The bands have a gap of 0.63 eV, against a gap of 0.64 eV without spin–orbit coupling.", "Within 0.3 eV of their top, the valence bands have maxima at the zone-boundary point k = (1, 0, −0.5) (one valley), at Γ (one valley, 0.04 eV lower), at the zone-boundary point k = (1, 0, 0) (one valley, 0.09 eV lower), at a point near k = (0.44, 0, −0.35) (2 valleys, 0.15 eV lower) and further off at other points. Here k is in the reciprocal axes of the conventional cell. Valleys with a barrier of under 15 meV between them count as one. Where two bands cross, the interpolation can make the crossing look like a valley.", "The sums count the calculated bands' states within 1.2 eV of the band edges, with BoltzTraP2's limit on the Fermi function's argument (fd._FD_XMAX) set to 60. For the second set, our script finds the mean squared velocity at each energy in bins of 0.005 meV, on up to eight randomly shifted k-meshes.", "BoltzTraP2 interpolated the bands from 867 k-points that symmetry leaves distinct, and misses further points near the edges by about 1 meV. The crystal's lattice planes lie up to 8.5 Å apart, so each k-point near a band edge was put on a line of 16 across the zone, at right angles to those planes. As a check, the sums were repeated with lines of half as many, and with a Fourier series that is smoother from one line to the next, each time with other random shifts. That changes the given tables of Seebeck coefficients and conductivities by 1% or less, with a coefficient's size taken as at least 86 μV/K and at most 500.", "The values without an axis are for grains of all orientations side by side. In so low a symmetry the axes are the conductivity's principal ones, which are found anew at each doping and temperature. It can conduct under 5% as well along the third as it does at best, so the coefficient there is of little use, and a few carriers of the other sign can set it.", "The highest power factor is sought among the dopings of 10¹⁷ to 10²¹ per cm³ that give the coefficient the carriers' own sign, and leave the Fermi level within 0.5 eV of the gap. At 900 K it is still rising at one of those limits.", "The remaining notes are on the crystal's structure and ground state.", "At its size, the gap in r²SCAN is typically 20 to 40% too narrow, by our tests, and can be under half the real one."]}, "run_times": {"this_property": ["r²SCAN+SOC single point with band energies, 3 runs (13 atoms, 81 k-points): from 25 s (bands at 50 k-points) to 84 s (bands at 254 k-points) on 16 vCPUs (AMD EPYC), summing to 2.7 min.", "r²SCAN+SOC single point with band energies, 2 runs (13 atoms, 81 k-points, bands at 225 k-points): 70 s to 1.8 min each on 16 vCPUs (Intel Xeon).", "BoltzTraP2, band interpolation and Boltzmann transport, 3 runs (13 atoms, 8 bands): from 17 s (671 irreducible k-points) to 21 s (867 irreducible k-points) on 4 vCPUs (AMD EPYC), summing to 55 s.", "BoltzTraP2, band interpolation and search for valleys (13 atoms, 8 bands, 423 irreducible k-points): 6 s on 4 vCPUs (AMD EPYC).", "Together these used 93 vCPU-minutes."]}}